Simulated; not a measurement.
{"material": "Pm-3n W(100) on P6₃/mmc BN(0001)", "family": "metals on semiconductors and insulators", "design": {"substrate": "BN", "film": "W Pm-3n", "fit": 1}, "method": "One abrupt interface between two stoichiometric slabs in vacuum, at 0 K, with the film strained to the substrate. Indices are on the axes of each space group's standard setting. Each crystal was relaxed beforehand in r²SCAN+rVV10 in VASP. The learned potential PET-MAD ranked its faces and endings, and with D3 chose the arrangement, and but for magnetic metals and some other magnets set the film's thinning and inner displacements and each slab's far face, which DFT holds as they are. r²SCAN+rVV10 in our DFT code (PAW, 480 eV, dipole correction) relaxed up to 6 Å on each side of the interface, and the same atoms of each slab alone, for up to three pairs of endings. The values are those of the pair with the highest work of separation less the cost of its two cuts, which is the potential's less what the bare slabs gain in DFT. Band edges are those of the unstrained bulk crystals in HSE06, plus any spin–orbit shift from r²SCAN in VASP, lined up by the atoms' potentials in each slab's middle, and followed to the interface along any field there.", "check_against_measurements": {"summary": "The barriers were compared with published measurements on 249 pairs, whatever face was measured and with a pair's two barriers related by its measured gap, and were 0.45 eV off for electrons and 0.53 for holes (root mean square), with the largest misses on wide gaps. Their differences between two substrates under one metal beat predicting none, though for electrons only narrowly without the gaps of over 5 eV, but those between two metals on one substrate didn't: they were 0.44 eV off against 0.38, though 70% of those measured at 0.2 eV or more had the right sign. The works were compared with those of 62 pairs, mostly from liquid drops on ceramics or glass and then raised by 28% (the median by which the solid metals' calculated surface energies exceed their liquids' measured surface tensions), and were 0.76 J/m² too high on average, most of all on nitrides, SiC and diamond, and their differences were worse than predicting none (1.04 against 0.54 J/m²). The dipole is unchecked. Where two metals' barriers were calculated to differ by 0.65 eV or more, the measured difference was typically a third of that, so a ranking of metals is the calculation's, and may not hold in real contacts. The 25 electron barriers that were calculated at 0.6 eV or less, with 1.5 eV or more for holes, were 0.5 eV too low on average. About a fifth of the library was added after this comparison: most of its magnets, ordered alloys and semimetals, every crystal of over 24 atoms, and those with Pr, Nd or a noble gas. Eleven electron barriers with those metals, seven of them Cr's, were then 0.77 eV off, or 0.43 without Cr on BN, which was 2.2 eV too low. Three more were stopped unfinished.", "properties": {"electron barrier": {"bar": "missed, with an error in a change of substrate of 0.63 eV, against a bar of 0.40 and 1.31 for predicting no change", "least_change_taken_as_resolved": "0.65 eV"}, "hole barrier": {"bar": "missed, with an error in a change of substrate of 0.80 eV, against a bar of 0.40 and 1.71 for predicting no change", "least_change_taken_as_resolved": "0.8 eV"}}, "failed": {"a barrier's change between two metals on one substrate": "an error of 0.44 eV, against a bar of 0.40 and 0.38 for predicting no change", "work of separation": "an error in a change of 1.04 J/m², against a bar of 0.45 and 0.54 for predicting no change"}}, "known_limit": "Against measurements of liquid metals on crystals with a gap, this method's works of separation did worse than predicting no change. They are those of ideal, clean faces, and can be many times the measured ones, above all on diamond, SiC and nitrides.", "warnings": ["Nothing tests how far the two crystals would react in time, or whether this interface could be grown. Other faces, endings or oxygen contents can give very different values."], "substrate": {"formula": "BN", "space_group": "P6_3/mmc", "lattice_lengths_A": [2.502, 2.502, 6.471], "face": "(0001)", "cells_in_the_ending": 1, "outer_planes_before_relaxing": "BN, BN at 3.2 Å", "on_the_relaxed_bare_face": "each element's outermost atom lies at a depth of 0.0 Å for B and 0.0 Å for N", "hse06_gap_eV": 5.52, "r2scan_rvv10_gap_without_spin_orbit_coupling_eV": 4.72, "spin_orbit_coupling_included": false, "bare_ionisation_energy_eV": 6.58, "bare_electron_affinity_eV": 1.07}, "film": {"formula": "W", "space_group": "Pm-3n", "lattice_lengths_A": [5.037, 5.037, 5.037], "face": "(100)", "cells_in_the_ending": 1, "outer_planes_before_relaxing": "W, W₃ at 1.3 Å, W at 2.5 Å", "note": "The lattice lengths are the unstrained crystal's, and the bare levels the strained film's.", "bare_work_function_eV": 4.4}, "fit": "3 cells of W(100) on 14 of BN(0001), with [010] along [11-20], in 75.9 Å² and 228 atoms; the film is strained by +4.1% and −4.2% in the plane and +0.2% along its normal", "values": {"electron_barrier_eV": 2.06, "hole_barrier_eV": 3.45, "work_of_separation_J_per_m2": 0.54, "shortest_distance_across_A": 2.66, "interface_dipole_eV": 1.27}, "standard_errors": {}, "definitions": {"electron_barrier_eV": "The substrate's conduction edge less the Fermi level.", "hole_barrier_eV": "The Fermi level less the substrate's valence edge.", "work_of_separation_J_per_m2": "The energy to part the interface into two relaxed slabs, with the film still strained.", "shortest_distance_across_A": "The shortest distance between an atom of the substrate and one of the film.", "interface_dipole_eV": "How far joining raises the film's levels against the substrate's, from where a common vacuum level puts them."}, "search": ["the learned potential PET-MAD, with D3's dispersion, relaxed 32 placings of 2 pairs of endings, and has a work of separation of 0.43 J/m² for this one", "BN ends, before relaxing and in one cell of its face, in BN, BN at 3.2 Å", "W ends, before relaxing and in one cell of its face, in W, W₃ at 1.3 Å, W at 2.5 Å"], "other_endings": ["in the same DFT with W ending in W₃, W at 1.3 Å, W₃ at 2.5 Å, which ranks 0.08 J/m² behind: electron barrier 2.45 eV, hole barrier 3.06 eV, dipole +1.60 eV and work of separation 0.48 J/m², with a bare work function of 5.12 eV for W and W–N nearest across (its joined cell's furthest atom, of B, moved 0.69 Å)"], "bonding": "shortest distance across 2.66 Å (W–N, the film's atom first); contacts within 1.17 times their covalent radii and 0.7 Å of both atoms' shortest: W–N 2.6 per nm² at 2.66–2.70 Å", "structure": {"cell_A": [[-5.005, 0.0, 0.0], [1.251, -15.169, 0.0], [0.0, 0.0, 44.8]], "symbols": "B N B N B N B N B N B N B N B N B N B N B N B N B N B N B N B N B N B N B N B N B N B N B N B N B N B N B N B N B N B N B N B N B N B N B N B N B N B N B N B N B N B N B N B N B N B N B N B N B N B N B N B N B N B N B N B N B N B N B N B N B N B N B N B N B N B N B N B N B N B N B N B N B N B N B N B N B N B N B N B N B N B N B N B N W W W W W W W W W W W W W W W W W W W W W W W W W W W W W W W W W W W W W W W W W W W W W W W W W W W W W W W W W W W W", "substrate_atoms": 168, "positions_from_the_learned_potential_A": [[-2.49, -11.56, 7.18], [-1.23, -12.28, 7.18], [-1.26, -12.29, 10.5], [-2.51, -11.57, 10.5], [-2.5, -11.56, 13.87], [-1.25, -12.28, 13.87], [-1.25, -12.28, 17.11], [-2.5, -11.56, 17.11], [-2.49, -11.55, 20.41], [-1.24, -12.27, 20.41], [-1.24, -12.26, 23.63], [-2.5, -11.54, 23.63], [-3.74, -9.39, 7.18], [-2.49, -10.11, 7.18], [-2.51, -10.12, 10.5], [-3.76, -9.4, 10.5], [-3.75, -9.39, 13.87], [-2.5, -10.11, 13.87], [-2.5, -10.11, 17.11], [-3.75, -9.39, 17.11], [-3.74, -9.38, 20.43], [-2.49, -10.1, 20.42], [-2.5, -10.09, 23.63], [-3.74, -9.37, 23.62], [0.02, -11.56, 7.18], [-3.74, -12.28, 7.18], [-3.76, -12.29, 10.5], [-0.01, -11.57, 10.5], [-0.0, -11.56, 13.87], [-3.75, -12.28, 13.87], [-3.75, -12.28, 17.11], [-0.0, -11.56, 17.11], [0.01, -11.55, 20.41], [-3.74, -12.27, 20.41], [-3.75, -12.26, 23.61], [0.01, -11.54, 23.57], [-1.23, -9.39, 7.18], [0.02, -10.11, 7.18], [-0.01, -10.12, 10.5], [-1.26, -9.4, 10.5], [-1.25, -9.39, 13.87], [-0.0, -10.11, 13.87], [-0.0, -10.11, 17.11], [-1.25, -9.39, 17.11], [-1.24, -9.38, 20.43], [0.01, -10.1, 20.42], [0.01, -10.09, 23.6], [-1.24, -9.37, 23.62], [-2.49, -7.22, 7.18], [-1.23, -7.95, 7.18], [-1.26, -7.96, 10.5], [-2.51, -7.23, 10.5], [-2.5, -7.22, 13.87], [-1.25, -7.95, 13.87], [-1.25, -7.95, 17.11], [-2.5, -7.22, 17.11], [-2.49, -7.21, 20.47], [-1.24, -7.94, 20.46], [-1.23, -7.94, 23.76], [-2.49, -7.21, 23.92], [-3.74, -5.06, 7.18], [-2.49, -5.78, 7.18], [-2.51, -5.79, 10.5], [-3.76, -5.07, 10.5], [-3.75, -5.06, 13.87], [-2.5, -5.78, 13.87], [-2.5, -5.78, 17.11], [-3.75, -5.06, 17.11], [-3.74, -5.05, 20.49], [-2.49, -5.77, 20.49], [-2.49, -5.75, 23.9], [-3.74, -5.04, 23.84], [0.02, -7.22, 7.18], [-3.74, -7.95, 7.18], [-3.76, -7.96, 10.5], [-0.01, -7.23, 10.5], [-0.0, -7.22, 13.87], [-3.75, -7.95, 13.87], [-3.75, -7.95, 17.11], [-0.0, -7.22, 17.11], [0.01, -7.21, 20.47], [-3.74, -7.94, 20.46], [-3.75, -7.94, 23.77], [0.01, -7.2, 23.73], [-1.23, -5.06, 7.18], [0.02, -5.78, 7.18], [-0.01, -5.79, 10.5], [-1.26, -5.07, 10.5], [-1.25, -5.06, 13.87], [-0.0, -5.78, 13.87], [-0.0, -5.78, 17.11], [-1.25, -5.06, 17.11], [-1.24, -5.05, 20.49], [0.01, -5.77, 20.49], [0.01, -5.76, 23.81], [-1.24, -5.04, 23.82], [-2.49, -2.89, 7.18], [-1.23, -3.61, 7.18], [-1.26, -3.62, 10.5], [-2.51, -2.9, 10.5], [-2.5, -2.89, 13.87], [-1.25, -3.61, 13.87], [-1.25, -3.61, 17.11], [-2.5, -2.89, 17.11], [-2.49, -2.88, 20.49], [-1.24, -3.6, 20.5], [-1.23, -3.6, 23.89], [-2.49, -2.87, 24.01], [-3.74, -0.72, 7.18], [-2.49, -1.44, 7.18], [-2.51, -1.45, 10.5], [-3.76, -0.73, 10.5], [-3.75, -0.72, 13.87], [-2.5, -1.44, 13.87], [-2.5, -1.44, 17.11], [-3.75, -0.72, 17.11], [-3.74, -0.71, 20.45], [-2.49, -1.43, 20.47], [-2.49, -1.41, 23.83], [-3.74, -0.71, 23.7], [0.02, -2.89, 7.18], [-3.74, -3.61, 7.18], [-3.76, -3.62, 10.5], [-0.01, -2.9, 10.5], [-0.0, -2.89, 13.87], [-3.75, -3.61, 13.87], [-3.75, -3.61, 17.11], [-0.0, -2.89, 17.11], [0.01, -2.88, 20.49], [-3.74, -3.6, 20.5], [-3.75, -3.6, 23.9], [0.01, -2.87, 23.78], [-1.23, -0.72, 7.18], [0.02, -1.44, 7.18], [-0.01, -1.45, 10.5], [-1.26, -0.73, 10.5], [-1.25, -0.72, 13.87], [-0.0, -1.44, 13.87], [-0.0, -1.44, 17.11], [-1.25, -0.72, 17.11], [-1.24, -0.71, 20.46], [0.01, -1.43, 20.47], [0.01, -1.43, 23.74], [-1.24, -0.71, 23.71], [-1.23, -13.72, 7.18], [0.02, -14.45, 7.18], [-0.01, -14.46, 10.5], [-1.26, -13.73, 10.5], [-1.25, -13.72, 13.87], [-0.0, -14.45, 13.87], [-0.0, -14.45, 17.11], [-1.25, -13.72, 17.11], [-1.24, -13.71, 20.42], [0.01, -14.44, 20.43], [0.01, -14.43, 23.67], [-1.24, -13.71, 23.7], [-3.74, -13.72, 7.18], [-2.49, -14.45, 7.18], [-2.51, -14.46, 10.5], [-3.76, -13.73, 10.5], [-3.75, -13.72, 13.87], [-2.5, -14.45, 13.87], [-2.5, -14.45, 17.11], [-3.75, -13.72, 17.11], [-3.74, -13.71, 20.42], [-2.49, -14.44, 20.43], [-2.5, -14.43, 23.67], [-3.74, -13.71, 23.6], [0.53, -7.42, 37.62], [-3.02, -9.96, 37.49], [-0.51, -9.94, 37.49], [-1.97, -7.42, 36.63], [-1.77, -9.95, 35.15], [0.62, -8.68, 35.16], [0.43, -6.17, 35.16], [-1.98, -7.42, 33.98], [0.52, -7.42, 32.68], [-3.02, -9.97, 32.68], [-0.52, -9.93, 32.68], [-1.98, -7.42, 31.45], [-1.76, -9.95, 30.18], [0.61, -8.68, 30.16], [0.44, -6.17, 30.16], [-1.98, -7.41, 28.91], [0.54, -7.42, 27.54], [-3.02, -9.92, 27.76], [-0.5, -9.96, 27.75], [-1.95, -7.49, 26.51], [0.11, -2.36, 37.62], [-3.43, -4.91, 37.49], [-0.92, -4.88, 37.49], [-2.39, -2.37, 36.63], [-2.18, -4.89, 35.15], [0.2, -3.62, 35.16], [0.02, -1.11, 35.16], [-2.39, -2.37, 33.98], [0.11, -2.37, 32.68], [-3.44, -4.91, 32.68], [-0.94, -4.87, 32.68], [-2.39, -2.37, 31.45], [-2.18, -4.9, 30.17], [0.19, -3.62, 30.15], [0.02, -1.11, 30.16], [-2.39, -2.38, 28.91], [0.11, -2.35, 27.53], [-3.45, -4.87, 27.74], [-0.92, -4.91, 27.73], [-2.39, -2.22, 26.49], [0.94, -12.48, 37.62], [-2.6, -15.02, 37.49], [-0.09, -14.99, 37.49], [-1.56, -12.48, 36.63], [-1.35, -15.01, 35.15], [1.04, -13.74, 35.16], [0.85, -11.23, 35.16], [-1.56, -12.48, 33.98], [0.94, -12.48, 32.68], [-2.6, -15.03, 32.68], [-0.1, -14.99, 32.68], [-1.56, -12.48, 31.45], [-1.35, -15.01, 30.18], [1.03, -13.73, 30.16], [0.86, -11.22, 30.16], [-1.55, -12.48, 28.91], [0.96, -12.47, 27.54], [-2.6, -14.99, 27.76], [-0.08, -15.02, 27.75], [-1.52, -12.46, 26.51]], "relaxed_positions_A": [[-2.49, -11.56, 7.18], [-1.23, -12.28, 7.18], [-1.26, -12.29, 10.5], [-2.51, -11.57, 10.5], [-2.5, -11.56, 13.87], [-1.25, -12.28, 13.87], [-1.25, -12.28, 17.11], [-2.5, -11.56, 17.11], [-2.49, -11.54, 20.35], [-1.24, -12.26, 20.35], [-1.22, -12.25, 23.59], [-2.47, -11.53, 23.61], [-3.74, -9.39, 7.18], [-2.49, -10.11, 7.18], [-2.51, -10.12, 10.5], [-3.76, -9.4, 10.5], [-3.75, -9.39, 13.87], [-2.5, -10.11, 13.87], [-2.5, -10.11, 17.11], [-3.75, -9.39, 17.11], [-3.74, -9.37, 20.37], [-2.49, -10.09, 20.36], [-2.47, -10.08, 23.63], [-3.72, -9.36, 23.63], [0.02, -11.56, 7.18], [-3.74, -12.28, 7.18], [-3.76, -12.29, 10.5], [-0.01, -11.57, 10.5], [0.0, -11.56, 13.87], [-3.75, -12.28, 13.87], [-3.75, -12.28, 17.11], [0.0, -11.56, 17.11], [0.01, -11.54, 20.35], [-3.74, -12.26, 20.35], [-3.73, -12.25, 23.6], [0.03, -11.53, 23.57], [-1.23, -9.39, 7.18], [0.02, -10.11, 7.18], [-0.01, -10.12, 10.5], [-1.26, -9.4, 10.5], [-1.25, -9.39, 13.87], [0.0, -10.11, 13.87], [0.0, -10.11, 17.11], [-1.25, -9.39, 17.11], [-1.24, -9.37, 20.38], [0.01, -10.09, 20.36], [0.03, -10.08, 23.61], [-1.22, -9.36, 23.6], [-2.49, -7.22, 7.18], [-1.23, -7.95, 7.18], [-1.26, -7.96, 10.5], [-2.51, -7.23, 10.5], [-2.5, -7.22, 13.87], [-1.25, -7.95, 13.87], [-1.25, -7.95, 17.11], [-2.5, -7.22, 17.11], [-2.49, -7.21, 20.4], [-1.24, -7.93, 20.4], [-1.21, -7.92, 23.7], [-2.47, -7.2, 23.86], [-3.74, -5.06, 7.18], [-2.49, -5.78, 7.18], [-2.51, -5.79, 10.5], [-3.76, -5.07, 10.5], [-3.75, -5.06, 13.87], [-2.5, -5.78, 13.87], [-2.5, -5.78, 17.11], [-3.75, -5.06, 17.11], [-3.74, -5.04, 20.42], [-2.49, -5.76, 20.42], [-2.47, -5.74, 23.81], [-3.72, -5.03, 23.74], [0.02, -7.22, 7.18], [-3.74, -7.95, 7.18], [-3.76, -7.96, 10.5], [-0.01, -7.23, 10.5], [0.0, -7.22, 13.87], [-3.75, -7.95, 13.87], [-3.75, -7.95, 17.11], [0.0, -7.22, 17.11], [0.01, -7.21, 20.41], [-3.74, -7.93, 20.39], [-3.73, -7.93, 23.74], [0.03, -7.19, 23.69], [-1.23, -5.06, 7.18], [0.02, -5.78, 7.18], [-0.01, -5.79, 10.5], [-1.26, -5.07, 10.5], [-1.25, -5.06, 13.87], [0.0, -5.78, 13.87], [0.0, -5.78, 17.11], [-1.25, -5.06, 17.11], [-1.24, -5.04, 20.42], [0.01, -5.76, 20.42], [0.03, -5.74, 23.74], [-1.22, -5.02, 23.73], [-2.49, -2.89, 7.18], [-1.23, -3.61, 7.18], [-1.26, -3.62, 10.5], [-2.51, -2.9, 10.5], [-2.5, -2.89, 13.87], [-1.25, -3.61, 13.87], [-1.25, -3.61, 17.11], [-2.5, -2.89, 17.11], [-2.49, -2.87, 20.41], [-1.24, -3.6, 20.42], [-1.21, -3.59, 23.78], [-2.47, -2.85, 23.88], [-3.74, -0.72, 7.18], [-2.49, -1.44, 7.18], [-2.51, -1.45, 10.5], [-3.76, -0.73, 10.5], [-3.75, -0.72, 13.87], [-2.5, -1.44, 13.87], [-2.5, -1.44, 17.11], [-3.75, -0.72, 17.11], [-3.74, -0.7, 20.38], [-2.49, -1.43, 20.39], [-2.47, -1.4, 23.7], [-3.72, -0.69, 23.61], [0.02, -2.89, 7.18], [-3.74, -3.61, 7.18], [-3.76, -3.62, 10.5], [-0.01, -2.9, 10.5], [0.0, -2.89, 13.87], [-3.75, -3.61, 13.87], [-3.75, -3.61, 17.11], [0.0, -2.89, 17.11], [0.01, -2.87, 20.41], [-3.74, -3.59, 20.42], [-3.73, -3.59, 23.79], [0.03, -2.86, 23.7], [-1.23, -0.72, 7.18], [0.02, -1.44, 7.18], [-0.01, -1.45, 10.5], [-1.26, -0.73, 10.5], [-1.25, -0.72, 13.87], [0.0, -1.44, 13.87], [0.0, -1.44, 17.11], [-1.25, -0.72, 17.11], [-1.24, -0.71, 20.38], [0.01, -1.43, 20.39], [0.03, -1.41, 23.66], [-1.22, -0.69, 23.62], [-1.23, -13.72, 7.18], [0.02, -14.45, 7.18], [-0.01, -14.46, 10.5], [-1.26, -13.73, 10.5], [-1.25, -13.72, 13.87], [0.0, -14.45, 13.87], [0.0, -14.45, 17.11], [-1.25, -13.72, 17.11], [-1.24, -13.71, 20.35], [0.01, -14.43, 20.36], [0.04, -14.42, 23.62], [-1.22, -13.7, 23.62], [-3.74, -13.72, 7.18], [-2.49, -14.45, 7.18], [-2.51, -14.46, 10.5], [-3.76, -13.73, 10.5], [-3.75, -13.72, 13.87], [-2.5, -14.45, 13.87], [-2.5, -14.45, 17.11], [-3.75, -13.72, 17.11], [-3.74, -13.71, 20.36], [-2.49, -14.43, 20.36], [-2.48, -14.42, 23.61], [-3.72, -13.69, 23.57], [0.5, -7.44, 37.59], [-3.04, -9.98, 37.45], [-0.53, -9.96, 37.46], [-2.0, -7.44, 36.6], [-1.79, -9.97, 35.12], [0.6, -8.7, 35.13], [0.41, -6.19, 35.13], [-2.0, -7.44, 33.95], [0.5, -7.44, 32.65], [-3.04, -9.99, 32.64], [-0.54, -9.95, 32.65], [-2.0, -7.44, 31.43], [-1.79, -9.97, 30.15], [0.6, -8.71, 30.1], [0.41, -6.18, 30.1], [-2.0, -7.44, 28.91], [0.5, -7.44, 27.51], [-3.03, -9.97, 27.66], [-0.55, -9.97, 27.65], [-1.99, -7.47, 26.5], [0.09, -2.39, 37.59], [-3.45, -4.93, 37.45], [-0.95, -4.9, 37.46], [-2.41, -2.39, 36.6], [-2.21, -4.92, 35.12], [0.18, -3.64, 35.13], [-0.01, -1.13, 35.13], [-2.41, -2.39, 33.95], [0.09, -2.39, 32.65], [-3.46, -4.93, 32.64], [-0.96, -4.9, 32.65], [-2.42, -2.39, 31.43], [-2.21, -4.92, 30.15], [0.18, -3.65, 30.1], [-0.01, -1.12, 30.1], [-2.41, -2.39, 28.91], [0.09, -2.38, 27.51], [-3.45, -4.91, 27.66], [-0.96, -4.92, 27.66], [-2.4, -2.32, 26.49], [0.92, -12.5, 37.59], [-2.62, -15.04, 37.45], [-0.11, -15.01, 37.46], [-1.58, -12.5, 36.6], [-1.37, -15.03, 35.12], [1.02, -13.76, 35.13], [0.83, -11.25, 35.13], [-1.58, -12.5, 33.95], [0.92, -12.5, 32.65], [-2.62, -15.05, 32.64], [-0.12, -15.01, 32.65], [-1.58, -12.5, 31.43], [-1.37, -15.03, 30.15], [1.02, -13.76, 30.1], [0.83, -11.24, 30.1], [-1.58, -12.5, 28.89], [0.93, -12.5, 27.51], [-2.62, -15.02, 27.66], [-0.14, -15.03, 27.65], [-1.57, -12.49, 26.49]], "largest_force_eV_per_A": 0.118}, "run_times": ["structure search with the learned potential PET-MAD and D3 (228 atoms): 1,169 s on 16 vCPUs (AMD EPYC).", "r²SCAN+rVV10 potentials and edges of a bulk crystal in our DFT code (4 atoms): 3 s on 16 vCPUs (AMD EPYC).", "HSE06 band edges of a bulk crystal in our DFT code (4 atoms): 4 s on 16 vCPUs (AMD EPYC).", "r²SCAN+rVV10 relaxation of a slab in our DFT code, 5 runs (60 to 228 atoms): 88 to 1,454 s each on 16 vCPUs (AMD EPYC).", "r²SCAN+rVV10 single point of a slab in our DFT code, 5 runs (60 to 228 atoms): 42 to 247 s each on 16 vCPUs (AMD EPYC)."]}